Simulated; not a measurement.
{"material": "Fm-3m PbS(110) on I4/mcm BaTe₂(101)", "family": "junctions of semiconductors and insulators", "design": {"substrate": "BaTe2", "film": "PbS", "fit": 1}, "method": "One abrupt interface between two stoichiometric slabs in vacuum, at 0 K, with the film strained to the substrate. Indices are on the axes of each space group's standard setting. Each crystal was relaxed beforehand in r²SCAN+rVV10 in VASP. The learned potential PET-MAD ranked its faces and endings, and with D3 chose the arrangement, and but for magnetic metals and some other magnets set the film's thinning and inner displacements and each slab's far face, which DFT holds as they are. r²SCAN+rVV10 in our DFT code (PAW, 480 eV, dipole correction) relaxed up to 6 Å on each side of the interface, and the same atoms of each slab alone, for up to three pairs of endings. The values are those of the pair with the highest work of separation less the cost of its two cuts, which is the potential's less what the bare slabs gain in DFT. Band edges are those of the unstrained bulk crystals in HSE06, plus any spin–orbit shift, lined up by the atoms' potentials in each slab's middle, and followed to the interface along any field there. The spin–orbit shifts of PbS are HSE06's own, on that build. They're how far the whole zone's edges move, against the mean potential, when the coupling is turned on. The spin–orbit shifts of BaTe₂ are from r²SCAN in VASP.", "check_against_measurements": {"summary": "The valence offsets were compared with published measurements on 103 pairs, whatever face was measured, and the conduction offsets on 40, many of them derived from measured gaps. They were 0.91 and 0.93 eV off (root mean square). Half of the valence offsets were within 0.38 eV, but 19 missed by over 1 eV, and the worst by 3.9 eV. Sorted afterwards, those with a face that is said to be made neutral by a partly filled plane, or with a warning of a field, did no better than predicting no change, and those with a gap of over 6 eV were about 1.2 eV off. The work and the dipole are unchecked. About a fifth of the library was added after this comparison: most of its magnets, ordered alloys and semimetals, every crystal of over 24 atoms, and those with Pr, Nd or a noble gas.", "properties": {"valence offset": {"bar": "missed, with a mean error in a change of 0.92 eV, against a bar of 0.35 and 1.76 for predicting no change", "least_change_taken_as_resolved": "0.95 eV"}, "conduction offset": {"bar": "missed, with a mean error in a change of 0.70 eV, against a bar of 0.35 and 1.42 for predicting no change", "least_change_taken_as_resolved": "0.95 eV"}}}, "known_limit": "Our DFT code often warns that a k-mesh, which is shifted off Γ, lacks the crystal's symmetry. For 107 bulk crystals with that warning, the HSE06 gaps were within 0.1 eV of VASP's. Its effect on the slabs is untested.", "warnings": ["Nothing tests how far the two crystals would react in time, or whether this interface could be grown. Other faces, endings or oxygen contents can give very different values."], "caution": "Some of these results are doubtful; see the notes after them.", "substrate": {"formula": "BaTe2", "space_group": "I4/mcm", "lattice_lengths_A": [7.206, 7.206, 8.941], "face": "(101)", "cells_in_the_ending": 1, "outer_planes_before_relaxing": "Te, Ba at 0.6 Å, Te at 1.3 Å, Te at 2.8 Å", "on_the_relaxed_bare_face": "each element's outermost atom lies at a depth of 0.0 Å for Te and 0.7 Å for Ba", "hse06_gap_eV": 1.06, "r2scan_rvv10_gap_without_spin_orbit_coupling_eV": 0.75, "spin_orbit_coupling_included": true, "bare_ionisation_energy_eV": 4.5, "bare_electron_affinity_eV": 3.44}, "film": {"formula": "PbS", "space_group": "Fm-3m", "lattice_lengths_A": [5.944, 5.944, 5.944], "face": "(110)", "cells_in_the_ending": 1, "outer_planes_before_relaxing": "PbS, PbS at 2.1 Å", "on_the_relaxed_bare_face": "each element's outermost atom lies at a depth of 0.0 Å for Pb and 0.1 Å for S", "note": "The lattice lengths are the unstrained crystal's, and the bare levels the strained film's.", "hse06_gap_eV": 0.3, "r2scan_rvv10_gap_without_spin_orbit_coupling_eV": 0.59, "spin_orbit_coupling_included": true, "bare_ionisation_energy_eV": 4.65, "bare_electron_affinity_eV": 4.35}, "fit": "5 cells of PbS(110) on 3 of BaTe₂(101), with [1-12] along [010], in 124.1 Å² and 182 atoms; the film is strained by +3.3% and −3.8% in the plane and +1.0% along its normal", "values": {"valence_offset_eV": 0.05, "conduction_offset_eV": -0.7, "work_of_separation_J_per_m2": 0.73, "shortest_distance_across_A": 2.48, "interface_dipole_eV": 0.2, "alignment": "between types I and II, as the two valence edges are nearly level"}, "standard_errors": {}, "definitions": {"valence_offset_eV": "The film's valence edge less the substrate's.", "conduction_offset_eV": "The film's conduction edge less the substrate's.", "work_of_separation_J_per_m2": "The energy to part the interface into two relaxed slabs, with the film still strained.", "shortest_distance_across_A": "The shortest distance between an atom of the substrate and one of the film.", "interface_dipole_eV": "How far joining raises the film's levels against the substrate's, from where a common vacuum level puts them."}, "search": ["the learned potential PET-MAD, with D3's dispersion, relaxed 32 placings, and has a work of separation of 0.75 J/m² for this one", "BaTe₂ ends, before relaxing and in one cell of its face, in Te, Ba at 0.6 Å, Te at 1.3 Å, Te at 2.8 Å", "PbS ends, before relaxing and in one cell of its face, in PbS, PbS at 2.1 Å"], "other_endings": [], "bonding": "shortest distance across 2.48 Å (S–Te, the film's atom first); contacts within 1.17 times their covalent radii and 0.7 Å of both atoms' shortest: S–Te 0.8 per nm² at 2.48 Å, Pb–Te 4.0 per nm² at 2.96–3.31 Å, S–Ba 4.0 per nm² at 3.07–3.21 Å", "structure": {"cell_A": [[3.83, 6.104, 0.0], [-16.505, 6.104, 0.0], [0.0, 0.0, 57.6]], "symbols": "Te Ba Te Te Ba Te Te Ba Te Te Ba Te Te Ba Te Te Ba Te Te Ba Te Te Ba Te Te Ba Te Te Ba Te Te Ba Te Te Ba Te Te Ba Te Te Ba Te Te Ba Te Te Ba Te Te Ba Te Te Ba Te Te Ba Te Te Ba Te Te Ba Te Te Ba Te Te Ba Te Te Ba Te Pb S Pb S Pb S Pb S Pb S Pb S Pb S Pb S Pb S Pb S Pb S Pb S Pb S Pb S Pb S Pb S Pb S Pb S Pb S Pb S Pb S Pb S Pb S Pb S Pb S Pb S Pb S Pb S Pb S Pb S Pb S Pb S Pb S Pb S Pb S Pb S Pb S Pb S Pb S Pb S Pb S Pb S Pb S Pb S Pb S Pb S Pb S Pb S Pb S Pb S Pb S Pb S Pb S Pb S Pb S", "substrate_atoms": 72, "positions_from_the_learned_potential_A": [[-9.4, 5.86, 6.51], [-5.39, 8.18, 7.24], [-11.8, 4.55, 7.66], [-9.95, 9.41, 9.5], [-12.36, 12.03, 9.98], [-6.03, 6.91, 10.62], [-6.05, 9.21, 12.21], [-9.44, 10.18, 12.84], [-8.83, 6.71, 13.48], [-10.93, 5.69, 15.01], [-6.49, 8.33, 15.65], [-9.88, 9.29, 16.28], [-13.71, 5.51, 17.82], [-3.54, 6.48, 18.45], [-5.88, 9.11, 19.09], [-7.98, 8.1, 20.62], [-10.32, 10.73, 21.26], [-10.76, 5.59, 21.89], [-4.01, 7.82, 23.57], [-7.37, 8.89, 24.15], [-13.67, 5.48, 24.66], [-11.93, 10.5, 26.17], [-4.18, 6.67, 27.21], [-8.34, 9.25, 27.56], [-12.35, 11.96, 6.51], [-12.17, 8.18, 7.24], [1.76, 4.55, 7.66], [-0.22, 3.31, 9.5], [-2.63, 5.92, 9.98], [-12.81, 6.91, 10.62], [-12.83, 9.21, 12.21], [0.29, 4.07, 12.84], [-15.61, 6.71, 13.48], [2.63, 5.69, 15.01], [-13.27, 8.33, 15.65], [-0.15, 3.18, 16.28], [-0.15, 5.51, 17.82], [-10.32, 6.48, 18.45], [-12.66, 9.11, 19.09], [-14.76, 8.1, 20.62], [-0.59, 4.63, 21.26], [2.8, 5.59, 21.89], [-10.78, 7.89, 23.46], [-14.2, 8.87, 24.0], [0.08, 5.48, 24.53], [-1.89, 4.29, 26.14], [-11.04, 6.72, 26.88], [1.16, 2.44, 27.36], [-2.62, 5.86, 6.51], [-2.44, 2.07, 7.24], [-5.02, 4.55, 7.66], [-7.0, 3.31, 9.5], [-9.41, 5.92, 9.98], [0.74, 6.91, 10.62], [-3.1, 3.11, 12.21], [-6.49, 4.07, 12.84], [-2.05, 6.71, 13.48], [-4.15, 5.69, 15.01], [-3.54, 2.22, 15.65], [-6.93, 3.18, 16.28], [-6.93, 5.51, 17.82], [-0.59, 0.37, 18.45], [-2.93, 3.01, 19.09], [-5.03, 1.99, 20.62], [-7.37, 4.63, 21.26], [-3.98, 5.59, 21.89], [-1.05, 1.79, 23.44], [-4.44, 2.83, 24.05], [-6.75, 5.47, 24.92], [-8.73, 4.15, 26.41], [-1.78, 0.72, 26.89], [-4.45, 2.94, 27.54], [-2.08, 3.93, 51.09], [-2.13, 6.59, 51.02], [-4.19, 6.75, 49.14], [-4.11, 3.71, 49.22], [-2.07, 3.72, 46.8], [-2.14, 6.43, 46.77], [-4.2, 6.63, 44.73], [-4.08, 3.58, 44.73], [-2.05, 3.58, 42.61], [-2.17, 6.63, 42.61], [-4.2, 6.63, 40.48], [-4.08, 3.58, 40.48], [-2.05, 3.58, 38.36], [-2.17, 6.63, 38.36], [-4.2, 6.63, 36.24], [-4.08, 3.58, 36.24], [-2.07, 3.68, 34.15], [-2.12, 6.5, 34.18], [-4.24, 6.6, 31.82], [-4.17, 3.52, 31.72], [-2.17, 3.68, 29.73], [-2.3, 6.41, 29.84], [-6.15, 3.93, 51.09], [-6.19, 6.59, 51.02], [-8.25, 6.75, 49.14], [-8.18, 3.71, 49.22], [-6.13, 3.72, 46.8], [-6.21, 6.43, 46.77], [-8.27, 6.63, 44.73], [-8.15, 3.58, 44.73], [-6.12, 3.58, 42.61], [-6.23, 6.63, 42.61], [-8.27, 6.63, 40.48], [-8.15, 3.58, 40.48], [-6.12, 3.58, 38.36], [-6.23, 6.63, 38.36], [-8.27, 6.63, 36.24], [-8.15, 3.58, 36.24], [-6.2, 3.69, 34.11], [-6.27, 6.56, 34.19], [-8.27, 6.7, 31.76], [-8.16, 3.56, 32.11], [-6.28, 3.74, 29.85], [-6.11, 6.47, 29.77], [-10.22, 3.93, 51.09], [-10.26, 6.59, 51.02], [-12.32, 6.75, 49.14], [-8.42, 9.82, 49.22], [-6.37, 9.82, 46.8], [-10.27, 6.43, 46.77], [-12.33, 6.63, 44.73], [-8.39, 9.68, 44.73], [-6.35, 9.68, 42.61], [-10.3, 6.63, 42.61], [-12.33, 6.63, 40.48], [-8.39, 9.68, 40.48], [-6.35, 9.68, 38.36], [-10.3, 6.63, 38.36], [-12.33, 6.63, 36.24], [-8.39, 9.68, 36.24], [-6.42, 9.71, 34.0], [-10.39, 6.59, 33.94], [-12.25, 6.65, 31.89], [-8.36, 9.67, 31.86], [-6.39, 9.76, 29.9], [-10.34, 6.42, 29.93], [-10.45, 10.03, 51.09], [-14.33, 6.59, 51.02], [0.12, 0.65, 49.14], [-12.49, 9.82, 49.22], [-10.44, 9.82, 46.8], [-14.34, 6.43, 46.77], [0.1, 0.53, 44.73], [-12.45, 9.68, 44.73], [-10.42, 9.68, 42.61], [-14.37, 6.63, 42.61], [0.1, 0.53, 40.48], [-12.45, 9.68, 40.48], [-10.42, 9.68, 38.36], [-14.37, 6.63, 38.36], [0.1, 0.53, 36.24], [-12.45, 9.68, 36.24], [-10.41, 9.74, 34.06], [-14.37, 6.57, 34.23], [0.07, 0.54, 32.04], [-12.41, 9.69, 32.08], [-10.59, 10.58, 28.95], [-13.69, 7.12, 28.59], [1.98, 3.93, 51.09], [1.94, 6.59, 51.02], [-0.12, 6.75, 49.14], [-0.05, 3.71, 49.22], [2.0, 3.72, 46.8], [1.93, 6.43, 46.77], [-0.13, 6.63, 44.73], [-0.01, 3.58, 44.73], [2.02, 3.58, 42.61], [1.9, 6.63, 42.61], [-0.13, 6.63, 40.48], [-0.01, 3.58, 40.48], [2.02, 3.58, 38.36], [1.9, 6.63, 38.36], [-0.13, 6.63, 36.24], [-0.01, 3.58, 36.24], [2.07, 3.57, 34.08], [2.0, 6.54, 33.98], [-0.24, 6.66, 31.79], [-0.06, 3.56, 31.94], [2.04, 3.75, 30.15], [1.98, 6.46, 29.97]], "relaxed_positions_A": [[-9.4, 5.86, 6.51], [-5.39, 8.18, 7.24], [-11.8, 4.55, 7.66], [-9.95, 9.41, 9.5], [-12.36, 12.03, 9.98], [-6.03, 6.91, 10.62], [-6.05, 9.21, 12.21], [-9.44, 10.18, 12.84], [-8.83, 6.71, 13.48], [-10.93, 5.69, 15.01], [-6.49, 8.33, 15.65], [-9.88, 9.29, 16.28], [-13.71, 5.51, 17.82], [-3.54, 6.48, 18.45], [-5.88, 9.11, 19.09], [-7.98, 8.1, 20.62], [-10.32, 10.73, 21.26], [-10.76, 5.59, 21.89], [-4.01, 7.83, 23.56], [-7.38, 8.91, 24.16], [-13.69, 5.47, 24.66], [-11.93, 10.49, 26.18], [-4.18, 6.69, 27.25], [-8.33, 9.25, 27.56], [-12.35, 11.96, 6.51], [-12.17, 8.18, 7.24], [1.76, 4.55, 7.66], [-0.22, 3.31, 9.5], [-2.63, 5.92, 9.98], [-12.81, 6.91, 10.62], [-12.83, 9.21, 12.21], [0.29, 4.07, 12.84], [-15.61, 6.71, 13.48], [2.63, 5.69, 15.01], [-13.27, 8.33, 15.65], [-0.15, 3.18, 16.28], [-0.15, 5.51, 17.82], [-10.32, 6.48, 18.45], [-12.66, 9.11, 19.09], [-14.76, 8.1, 20.62], [-0.59, 4.63, 21.26], [2.8, 5.59, 21.89], [-10.77, 7.9, 23.45], [-14.19, 8.87, 24.02], [0.08, 5.48, 24.52], [-1.92, 4.27, 26.15], [-11.03, 6.74, 26.92], [1.19, 2.44, 27.37], [-2.62, 5.86, 6.51], [-2.44, 2.07, 7.24], [-5.02, 4.55, 7.66], [-7.0, 3.31, 9.5], [-9.41, 5.92, 9.98], [0.74, 6.91, 10.62], [-3.1, 3.11, 12.21], [-6.49, 4.07, 12.84], [-2.05, 6.71, 13.48], [-4.15, 5.69, 15.01], [-3.54, 2.22, 15.65], [-6.93, 3.18, 16.28], [-6.93, 5.51, 17.82], [-0.59, 0.37, 18.45], [-2.93, 3.01, 19.09], [-5.03, 1.99, 20.62], [-7.37, 4.63, 21.26], [-3.98, 5.59, 21.89], [-1.05, 1.8, 23.43], [-4.44, 2.83, 24.06], [-6.76, 5.48, 24.89], [-8.73, 4.16, 26.39], [-1.78, 0.71, 26.93], [-4.47, 2.92, 27.52], [-2.08, 3.92, 51.07], [-2.12, 6.58, 51.0], [-4.18, 6.74, 49.12], [-4.11, 3.7, 49.19], [-2.06, 3.71, 46.77], [-2.13, 6.42, 46.75], [-4.2, 6.62, 44.7], [-4.08, 3.57, 44.7], [-2.04, 3.57, 42.58], [-2.16, 6.62, 42.58], [-4.2, 6.62, 40.46], [-4.08, 3.57, 40.46], [-2.04, 3.57, 38.34], [-2.16, 6.62, 38.34], [-4.2, 6.62, 36.21], [-4.08, 3.57, 36.21], [-2.06, 3.68, 34.14], [-2.12, 6.5, 34.14], [-4.23, 6.63, 31.83], [-4.17, 3.51, 31.71], [-2.16, 3.69, 29.75], [-2.29, 6.43, 29.83], [-6.15, 3.92, 51.07], [-6.19, 6.58, 51.0], [-8.25, 6.74, 49.12], [-8.18, 3.7, 49.19], [-6.13, 3.71, 46.77], [-6.2, 6.42, 46.75], [-8.26, 6.62, 44.7], [-8.14, 3.57, 44.7], [-6.11, 3.57, 42.58], [-6.23, 6.62, 42.58], [-8.26, 6.62, 40.46], [-8.14, 3.57, 40.46], [-6.11, 3.57, 38.34], [-6.23, 6.62, 38.34], [-8.26, 6.62, 36.21], [-8.14, 3.57, 36.21], [-6.19, 3.69, 34.11], [-6.27, 6.56, 34.16], [-8.28, 6.73, 31.76], [-8.15, 3.52, 32.11], [-6.29, 3.75, 29.87], [-6.12, 6.48, 29.77], [-10.21, 3.92, 51.07], [-10.26, 6.58, 51.0], [-12.31, 6.74, 49.12], [-8.41, 9.81, 49.19], [-6.37, 9.81, 46.77], [-10.27, 6.42, 46.75], [-12.33, 6.62, 44.7], [-8.38, 9.68, 44.7], [-6.35, 9.68, 42.58], [-10.3, 6.62, 42.58], [-12.33, 6.62, 40.46], [-8.38, 9.68, 40.46], [-6.35, 9.68, 38.34], [-10.3, 6.62, 38.34], [-12.33, 6.62, 36.21], [-8.38, 9.68, 36.21], [-6.42, 9.7, 34.0], [-10.4, 6.6, 33.93], [-12.28, 6.69, 31.88], [-8.36, 9.64, 31.83], [-6.38, 9.75, 29.9], [-10.36, 6.42, 29.93], [-10.45, 10.02, 51.07], [-14.32, 6.58, 51.0], [0.12, 0.64, 49.12], [-12.48, 9.81, 49.19], [-10.43, 9.81, 46.77], [-14.34, 6.42, 46.75], [0.11, 0.52, 44.7], [-12.45, 9.68, 44.7], [-10.41, 9.68, 42.58], [-14.36, 6.62, 42.58], [0.11, 0.52, 40.46], [-12.45, 9.68, 40.46], [-10.41, 9.68, 38.34], [-14.36, 6.62, 38.34], [0.11, 0.52, 36.21], [-12.45, 9.68, 36.21], [-10.4, 9.75, 34.05], [-14.35, 6.57, 34.21], [0.1, 0.58, 32.02], [-12.38, 9.66, 32.06], [-10.57, 10.58, 28.97], [-13.67, 7.15, 28.59], [1.99, 3.92, 51.07], [1.95, 6.58, 51.0], [-0.11, 6.74, 49.12], [-0.04, 3.7, 49.19], [2.01, 3.71, 46.77], [1.93, 6.42, 46.75], [-0.13, 6.62, 44.7], [-0.01, 3.57, 44.7], [2.02, 3.57, 42.58], [1.91, 6.62, 42.58], [-0.13, 6.62, 40.46], [-0.01, 3.57, 40.46], [2.02, 3.57, 38.34], [1.91, 6.62, 38.34], [-0.13, 6.62, 36.21], [-0.01, 3.57, 36.21], [2.08, 3.58, 34.09], [2.01, 6.53, 33.96], [-0.23, 6.68, 31.8], [-0.08, 3.53, 31.94], [2.04, 3.74, 30.18], [1.99, 6.46, 29.98]], "largest_force_eV_per_A": 0.038}, "notes_on_the_results": {"warnings": ["Alone, the slab of BaTe₂ has states deep in its gap, as a face that isn't fully reconstructed does. Its bare levels, the dipole and the work may therefore be far from a real surface's, and so may the line-up where the crystals hardly bond.", "Spin–orbit coupling may close or invert PbS's gap, so its edges may be out by a few tenths of an eV.", "The joined cell has next to no gap in r²SCAN, so the offsets depend on how the states there are filled.", "The joined cell has rearranged, moving an atom of Te in BaTe₂ by 1.4 Å and an atom of S in PbS by 1.5 Å, and another search could end elsewhere.", "Alone, the slab of BaTe₂ has rearranged, moving an atom of Te by 2.0 Å. Its bare levels are that slab's, and the work is measured against it.", "The comparison with measurements had no search of the whole zone, and took every spin–orbit shift from r²SCAN, so it doesn't test how the edges of PbS are found here."]}, "run_times": ["structure search with the learned potential PET-MAD and D3 (182 atoms): 268 s on 16 vCPUs (AMD EPYC).", "r²SCAN+rVV10 potentials and edges of a bulk crystal in our DFT code, 2 runs (2 to 6 atoms): 5 to 13 s each on 16 vCPUs (AMD EPYC, Intel Xeon).", "HSE06 band edges of a bulk crystal in our DFT code, 2 runs (2 to 6 atoms): 8 to 25 s each on 16 vCPUs (AMD EPYC).", "r²SCAN+rVV10 relaxation of a slab in our DFT code, 3 runs (72 to 182 atoms): 151 to 656 s each on 16 vCPUs (Intel Xeon).", "r²SCAN+rVV10 single point of a slab in our DFT code (182 atoms): 358 s on 60 vCPUs (Intel Xeon).", "r²SCAN+rVV10 single point of a slab in our DFT code, 2 runs (72 to 110 atoms): 120 to 134 s each on 16 vCPUs (Intel Xeon).", "HSE06 band edges of BaTe₂, at listed points and over the zone, in our DFT code (6 atoms): 19 s on 16 vCPUs (AMD EPYC).", "HSE06 band edges of PbS, at listed points and over the zone, in our DFT code (2 atoms): 9 s on 16 vCPUs (AMD EPYC).", "HSE06 band edges of PbS over the zone, without and with spin–orbit coupling, each started from r²SCAN, in our DFT code (2 atoms): 54 s on 16 vCPUs (Intel Xeon)."]}